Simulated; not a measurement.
{"property": "binding of a point defect to a dislocation", "host": "Cu", "host_structure": "fcc", "dislocation": "1/2⟨110⟩ 60° dislocation", "burgers_vector": "1/2⟨110⟩, 2.52 Å long", "line": "⟨110⟩", "glide_plane": "{111}", "defect": "Cr in place of Cu", "series": ["Substitutes for Cu, and its vacancy, at the 1/2⟨110⟩ 60° dislocation in Cu, by defect", "Cr in place of Cu at the dislocations of Cu, by dislocation", "Substitutional Cr at the 1/2⟨110⟩ 60° dislocation in fcc elements, by host"], "definition": "The defect's energy in the perfect crystal less that at its best place found at the core, each over the same cell without it, so that a positive value means attraction. The defect is defined by the atoms added and removed, and may take any shape.", "cell": "A periodic cell of 630 atoms, 7.6 Å long along the line, has two straight dislocations of opposite sign. Each lies 22 Å from the nearest other, and the cell was strained to cancel its mean normal stresses across the line, which leaves shear stresses of up to 0.9 GPa. Like dislocations repeat every 38 Å on a glide plane, which makes a split or spread core narrower than a lone one. One dislocation takes the defect.", "method": "Plane-wave PAW DFT in our DFT code, at 0 K, with no vibrations or spin–orbit coupling. Every run has a cutoff of 330 eV (the middle of its fade, and below the program's default for many elements), with our DFT code's larger frozen core for Cu, and Gaussian smearing of 0.25 eV. PBEsol relaxed the structures, at its own lattice. The values in r²SCAN and RPBE are single points on those, scaled to each one's own volume. Each supercell's energy follows our DFT code's search for lower electronic states, magnetic ones included. The reference is a perfect supercell of 243 atoms with the same length along the line. Forces are under 0.02 eV/Å, with the atoms over 10 Å across the line from the defect held, on a 1×1×2 k-mesh that is shifted by a quarter step. Half-shifted meshes of 2×2×7 and 3×3×8 in the two cells, run from the same moments with no new search, change PBEsol's binding by +0.00 eV, which is added to each method's value. They also decide between places within 0.08 eV.", "search": "At the core the learned potential PET-OMat made 42 relaxations, from unlike sites and from random leaps. DFT relaxed 4 structures: the lowest of those and some sites picked for their strain or bonding. The perfect crystal was searched likewise, with 1 in DFT.", "known_errors": "This kind of calculation narrowly missed its check against measurements. r²SCAN gave 9 of 13 bindings within a factor of 1.5 (median error 18%), while H in Al, N in Fe, O in Ta and Ag in Al were 36 to 70% too weak. Differences between like cases had 13 of 16 signs right, but a median error of 53%, where 50% was allowed. That covers only the hosts Al, Fe, Ni, Cu, Ag, Ta and W. In a test with embedded-atom potentials, this cell bound a vacancy 15% more strongly in Al and 26% more strongly in Cu than a cell over twice as wide. In 5 DFT repeats, a line at least half as long again changed the binding by 0.015 eV (3%) on average. In 11 random cases, a search twice as wide and from another seed changed none by over 0.03 eV (3%). On nine bindings in Al, Cu, Mo and W, eight of them in smaller cells, r²SCAN in VASP differed by 0.012 eV (2%) on average, and by at most 0.035 eV (9%). On 27 in Al, Nb and Ta it differed by 0.029 eV (4%) on average, and most for Fe, whose moments differed too: by 0.12 eV (14%) in Ta, and by 0.23 eV in Nb, where our DFT code found no binding. In 58 tests of r²SCAN, PBEsol and RPBE on small cells, these settings gave forces within 0.5% of those at 600 eV with the default cores.", "binding_energy_eV": {"PBEsol": 0.14, "r²SCAN": 0.2, "RPBE": 0.14}, "agreement": "All find attraction. They span 0.06 eV, or 38% of their mean size.", "by_place": {"about": "PBEsol's binding at each unlike place that it relaxed, on the relaxations' mesh, plus the finer meshes' change of the best place's binding. So the other rows can be 0.1 eV off.", "columns": ["x from the core's middle (Å)", "y", "the clean site's volume (% over the crystal's)", "nearest atoms", "binding (eV)"], "rows": [[-3.2, 1.2, 5.9, "13 Cu at 2.48–2.94 Å", 0.14], [-5.5, 1.3, 5.1, "13 Cu at 2.48–3.04 Å", 0.12], [15.7, -0.4, -0.2, "12 Cu at 2.53–2.56 Å", 0.0, "between the dislocations"], [-3.3, -0.8, -2.9, "11 Cu at 2.44–2.59 Å", -0.15]]}, "structures_in_PBEsol": {"about": "Of the main states. Atoms are given in Å from the guest, with z along the line, and at the core y normal to {111}. The crystal's nearest neighbours are 2.52 Å apart. A Löwdin charge depends on its basis, and suits only a comparison of the two places.", "clean_core": {"atoms_unlike_the_crystal's_by_common_neighbour_analysis_in_2.52_ang_of_line": {"hcp": 6, "other": 5}}, "at_the_core": {"ang_from_the_core's_middle": 3.5, "side": "away from the extra half-plane (stretched)", "clean_site's_Voronoi_volume_percent_over_the_crystal's": 5.9, "nearest_atoms": "13 Cu at 2.48–2.94 Å", "ang_off_its_site": 0.02, "host_atoms_that_moved_over_0.3_bonds": 0, "Lowdin_charge_e": 0.08, "moment_added_to_the_cell_muB": 3.8, "guest's_Hirshfeld_moment_muB": 3.12, "atoms": ["Cr 0.00 0.00 0.00", "Cu -0.09 -2.15 1.23", "Cu -0.09 -2.15 -1.32", "Cu -0.80 2.09 -1.19", "Cu -0.02 0.00 -2.54", "Cu -0.02 0.01 2.54", "Cu 1.51 2.06 0.10", "Cu -0.80 2.08 1.35", "Cu 2.36 0.02 -1.26", "Cu 2.36 0.03 1.27", "Cu -2.36 0.10 -1.27", "Cu -2.36 0.10 1.27", "Cu 1.95 -2.07 -0.05", "Cu -2.14 -2.01 -0.04", "Cu 1.48 2.03 -2.41", "Cu 1.48 2.03 2.62", "Cu -3.06 2.15 0.07", "Cu 1.96 -2.08 2.47"]}, "in_the_perfect_crystal": {"nearest_atoms": "12 Cu at 2.53–2.55 Å", "ang_off_its_site": 0.0, "host_atoms_that_moved_over_0.3_bonds": 0, "Lowdin_charge_e": 0.03, "moment_added_to_the_cell_muB": 3.5, "guest's_Hirshfeld_moment_muB": 2.91, "atoms": ["Cr 0.00 0.00 0.00", "Cu 0.00 0.00 -2.53", "Cu 0.00 0.00 2.53", "Cu 1.47 2.08 0.00", "Cu -1.47 -2.08 0.00", "Cu 2.20 0.00 1.27", "Cu -0.73 2.08 1.27", "Cu 0.73 -2.08 -1.27", "Cu -2.20 0.00 -1.27", "Cu -2.20 0.00 1.27", "Cu 2.20 0.00 -1.27", "Cu -0.73 2.08 -1.27", "Cu 0.73 -2.08 1.27", "Cu 1.45 2.05 2.52", "Cu -1.45 -2.05 -2.52", "Cu -1.45 -2.05 2.52", "Cu 1.45 2.05 -2.52", "Cu -2.91 2.06 0.00", "Cu 2.91 -2.06 0.00"]}}, "run_times": ["PBEsol relaxation of the host alone in the dipole's cell, with a search for lower electronic states, in our DFT code (630 atoms): 127 s on one H100.", "a search of a defect's sites and shapes, with the learned potential PET-OMat, 2 runs (243 to 630 atoms): 80 to 109 s each on 16 vCPUs (AMD EPYC).", "PBEsol relaxation of the defect in the dipole's cell, with a search for lower electronic states, in our DFT code, 4 runs (630 atoms): 104 to 112 s each on one H100.", "PBEsol single point of the host alone in the dipole's cell, on a finer mesh, in our DFT code (630 atoms): 63 s on one H100.", "PBEsol single point of the defect in the dipole's cell, on a finer mesh, in our DFT code, 2 runs (630 atoms): 194 to 217 s each on one H100.", "r²SCAN single point of the defect in the dipole's cell, with a search for lower electronic states, in our DFT code (630 atoms): 124 s on one H100.", "r²SCAN single point of the host alone in the dipole's cell, with a search for lower electronic states, in our DFT code (630 atoms): 168 s on one H200.", "RPBE single point of the defect in the dipole's cell, with a search for lower electronic states, in our DFT code (630 atoms): 85 s on one H100.", "RPBE single point of the host alone in the dipole's cell, with a search for lower electronic states, in our DFT code (630 atoms): 108 s on one H200.", "PBEsol relaxation of the host alone in the perfect supercell, with a search for lower electronic states, in our DFT code (243 atoms): 452 s on 16 vCPUs (AMD EPYC).", "PBEsol relaxation of the defect in the perfect supercell, with a search for lower electronic states, in our DFT code (243 atoms): 433 s on 16 vCPUs (AMD EPYC).", "PBEsol single point of the host alone in the perfect supercell, on a finer mesh, in our DFT code (243 atoms): 25 s on one H100.", "PBEsol single point of the defect in the perfect supercell, on a finer mesh, in our DFT code (243 atoms): 47 s on one H100.", "r²SCAN single point of the defect in the perfect supercell, with a search for lower electronic states, in our DFT code (243 atoms): 375 s on 16 vCPUs (AMD EPYC).", "r²SCAN single point of the host alone in the perfect supercell, with a search for lower electronic states, in our DFT code (243 atoms): 711 s on 16 vCPUs (AMD EPYC).", "RPBE single point of the defect in the perfect supercell, with a search for lower electronic states, in our DFT code (243 atoms): 485 s on 16 vCPUs (Intel Xeon).", "RPBE single point of the host alone in the perfect supercell, with a search for lower electronic states, in our DFT code (243 atoms): 420 s on 16 vCPUs (AMD EPYC)."]}